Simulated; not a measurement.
{"formula": "Fr2ReF7", "space_group": "C2/c", "property": "relaxed structure and formation energy", "method": {"name": "r²SCAN", "program": "dft", "known_error": "On oxides and halides in our tests, it missed measured formation enthalpies by 0.07 eV per atom and volumes by 1% on average."}, "notes": ["The values with spin–orbit coupling rest on a further run, with no atom moved and the spins started along c. All the others leave it out.", "The hull is built from a list of measured and predicted phases of these elements, in the same method. Most of those were relaxed by a learned potential and then loosely by DFT, which in a few left the potential's cell as it was.", "A label such as F1 counts that element's sites, in the structure's order.", "The formation energy is relative to bcc Fr (a calculated form, as the solid has never been made), hcp Re and F₂ molecules.", "Our list of phases has no other structure of this formula, so none was compared.", "Nearly all the compounds of Fr from which the hull is built are copies of like elements' compounds, so a missing competing phase is likelier than usual.", "Francium has no stable isotope, so this crystal is radioactive.", "With spin–orbit coupling a gap in r²SCAN is usually too narrow, so it needn't be nearer the real one than the gap without.", "The magnetic orders were compared without spin–orbit coupling, which is strong on Re, and can change which is lowest.", "r²SCAN can choose the wrong magnetic order, or give one to a crystal that really has none."], "caution": "Some of these results are doubtful; see the notes after them.", "structure": {"cell": {"a": 15.67, "b": 6.562, "c": 10.575, "beta": 134.1}, "sites": [["Fr", "8f", 0.1678, 0.0428, 0.2531], ["Re", "4e", 0, 0.526, 0.25], ["F", "4e", 0, 0.8235, 0.25], ["F", "8f", 0.0745, 0.3844, 0.9822], ["F", "8f", 0.0692, 0.2839, 0.402], ["F", "8f", 0.1532, 0.4661, 0.821]], "relaxed_in": "r²SCAN", "before_relaxation": {"source": "a guess, made by putting other elements into another crystal's structure, with its cell estimated from like compounds, by learned potentials and a fit to DFT's volumes", "space_group": "C2/c", "cell": {"a": 15.137, "b": 6.646, "c": 10.761, "beta": 134.09}, "sites": [["Fr", "8f", 0.1713, 0.0608, 0.2595], ["Re", "4e", 0, 0.5355, 0.25], ["F", "4e", 0, 0.8322, 0.25], ["F", "8f", 0.0682, 0.3794, 0.9761], ["F", "8f", 0.0781, 0.2931, 0.4017], ["F", "8f", 0.1635, 0.45, 0.8277]]}}, "values": {"formation_energy_eV_per_atom": -2.721, "energy_above_hull_meV_per_atom": 0, "band_gap_eV": 2.14, "gap_is_direct": false, "least_direct_gap_eV": 2.9, "density_g_per_cm3": 6.51, "volume_Å3_per_atom": 19.52, "magnetic_order": "ferromagnetic", "kind_of_order_is_decided_in_this_method": false, "net_moment_μB_per_formula_unit": 2.0, "formation_energy_with_spin_orbit_eV_per_atom": -2.715, "band_gap_with_spin_orbit_eV": 1.98, "dimensions_of_bonding": 3, "is_polar": false, "nearest_neighbours_Å": {"Re–F": 1.94, "Fr–F": 2.98}, "neighbours": {"Fr": "11 F at 2.98 to 3.58 Å [1 more F at 3.91 Å]", "Re": "7 F (2 at 1.94, 1 at 1.95 and 4 at 1.96 Å) [ReF₇ pentagonal bipyramid]", "F1": "1 Re at 1.95 Å and 2 Fr at 2.98 Å", "F2": "1 Re at 1.94 Å and 2 Fr at 3.08 and 3.09 Å", "F3": "1 Re at 1.96 Å and 4 Fr at 3.24 to 3.58 Å", "F4": "1 Re at 1.96 Å and 4 Fr at 3.29 to 3.46 Å"}, "lowest_mixture_of_other_formulas": [{"formula": "Fr3ReF8", "space_group": "P6_3mc", "share_of_atoms": 0.6, "formation_energy_eV_per_atom": -2.739, "structure_is_by_analogy": true}, {"formula": "FrReF6", "space_group": "R-3", "share_of_atoms": 0.4, "formation_energy_eV_per_atom": -2.636, "structure_is_by_analogy": true}], "energy_above_that_mixture_meV_per_atom": -23}, "notes_on_the_results": {"notes": ["DFT reaches this structure both by itself and after a learned potential has taken the relaxation's first steps. No distortion of lower symmetry was looked for, except any that an order of spins or orbitals brings, so the crystal may be unstable against one.", "The lowest orders that were compared lie within 1 meV per magnetic atom of each other, so in this method the crystal would order only below about 10 K, if at all, unless other pairs of spins couple more strongly.", "The relaxed crystal is itself among the listed phases, one built by analogy with a form of Cs₂ReF₇.", "The magnetic order is undecided, since the lowest states are too close to rank with confidence.", "The band gap runs from the top of the valence bands at Γ in the majority spin to the bottom of the conduction bands at the zone-boundary point k = (0.5, 0.5, 0) in the other. The least direct gap within one spin lies at the zone-boundary point k = (1, 0, 0). Here k is in the reciprocal axes of the conventional cell.", "Without a U, the gap in r²SCAN of a compound with moments on an open d shell can be several times too narrow."]}, "run_times": {"relaxation_and_ground_state": ["The learned potential PET-MAD, first guess at the structure, which DFT may not use (20 atoms): 16 s on 4 vCPUs (AMD EPYC).", "r²SCAN single point, 8 runs (20 atoms): from 26 s (18 k-points, light settings) to 81 s (24 k-points, spin-polarised) on 4 vCPUs (Intel Xeon), summing to 7.3 min.", "r²SCAN single point, 10 runs (spin-polarised): from 23 s (40 atoms, 12 k-points, light settings) to 2.0 min (20 atoms, 96 k-points) on 16 vCPUs (Intel Xeon), summing to 6.4 min.", "r²SCAN relaxation, 2 runs (20 atoms, spin-polarised): 86 s (18 k-points, 6 steps) and 1.7 min (24 k-points, 8 steps) on 16 vCPUs (Intel Xeon).", "r²SCAN single point with band energies, 3 runs (20 atoms, spin-polarised): from 34 s (18 k-points, bands at 19 k-points) to 74 s (96 k-points, bands at 64 k-points) on 16 vCPUs, summing to 2.5 min.", "r²SCAN+SOC single point with band energies, 2 runs (20 atoms, 18 k-points): 2.8 min (bands at 19 k-points) and 18 min (with a search for the band edges over many further k-points) on 16 vCPUs (Intel Xeon).", "Together these used 9.2 vCPU-hours."]}}